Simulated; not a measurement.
{"material": "Pnnm CuSe₂(101) on Fm-3m GeTe(100)", "family": "metals on semiconductors and insulators", "design": {"substrate": "GeTe Fm-3m", "film": "CuSe2", "fit": 1}, "method": "One abrupt interface between two stoichiometric slabs in vacuum, at 0 K, with the film strained to the substrate. Each crystal was relaxed beforehand in r²SCAN+rVV10 in VASP. The learned potential PET-MAD ranked its faces and endings, and with D3 chose the arrangement, and but for a ferromagnet set the film's thinning and inner displacements and each slab's far face, which DFT holds as they are. r²SCAN+rVV10 in our DFT code (PAW, 480 eV, dipole correction) relaxed up to 6 Å on each side of the interface, and the same atoms of each slab alone, for up to three pairs of endings. The values are those of the pair with the highest work of separation less what its two cuts cost in the potential. Band edges are those of the unstrained bulk crystals in HSE06, plus any spin–orbit shift from r²SCAN in VASP, lined up by the atoms' potentials in each slab's middle, and followed to the interface along any field there.", "check_against_measurements": {"summary": "The barriers were compared with published measurements on 249 pairs, whatever face was measured and with a pair's two barriers related by its measured gap, and were 0.45 eV off for electrons and 0.53 for holes (root mean square), with the largest misses on wide gaps. Their differences between two substrates under one metal beat predicting none, though for electrons only narrowly without the gaps of over 5 eV, but those between two metals on one substrate didn't: they were 0.44 eV off against 0.38, though 70% of those measured at 0.2 eV or more had the right sign. The works were compared with those of 62 pairs, mostly from liquid drops on ceramics or glass and then raised by 28% (the median by which the solid metals' calculated surface energies exceed their liquids' measured surface tensions), and were 0.76 J/m² too high on average, most of all on nitrides, SiC and diamond, and their differences were worse than predicting none (1.04 against 0.54 J/m²). The dipole is unchecked. Where two metals' barriers were calculated to differ by 0.65 eV or more, the measured difference was typically a third of that, so a ranking of metals is the calculation's, and may not hold in real contacts. The 25 electron barriers that were calculated at 0.6 eV or less, with 1.5 eV or more for holes, were 0.5 eV too low on average. About a fifth of the library was added after this comparison: most of its magnets, ordered alloys and semimetals, every crystal of over 24 atoms, and those with Pr, Nd or a noble gas. Eleven electron barriers with those metals, seven of them Cr's, were then 0.77 eV off, or 0.43 without Cr on BN, which was 2.2 eV too low. Three more were stopped unfinished.", "properties": {"electron barrier": {"bar": "missed, with an error in a change of substrate of 0.63 eV, against a bar of 0.40 and 1.31 for predicting no change", "least_change_taken_as_resolved": "0.65 eV"}, "hole barrier": {"bar": "missed, with an error in a change of substrate of 0.80 eV, against a bar of 0.40 and 1.71 for predicting no change", "least_change_taken_as_resolved": "0.8 eV"}}, "failed": {"a barrier's change between two metals on one substrate": "an error of 0.44 eV, against a bar of 0.40 and 0.38 for predicting no change", "work of separation": "an error in a change of 1.04 J/m², against a bar of 0.45 and 0.54 for predicting no change"}}, "known_limit": "Against measurements of liquid metals on crystals with a gap, this method's works of separation did worse than predicting no change. They are those of ideal, clean faces, and can be many times the measured ones, above all on diamond, SiC and nitrides. Our DFT code often warns that a k-mesh, which is shifted off Γ, lacks the crystal's symmetry. For 107 bulk crystals with that warning, the HSE06 gaps were within 0.1 eV of VASP's. Its effect on the slabs is untested.", "warnings": ["Spin–orbit coupling may close or invert GeTe's gap, which these edges don't allow for, so they may be out by a few tenths of an eV.", "Nothing tests whether the two crystals would react, or whether this interface could be grown. Other faces, endings or oxygen contents can give very different values."], "caution": "Some of these results are doubtful; see the notes after them.", "substrate": {"formula": "GeTe", "space_group": "Fm-3m", "lattice_lengths_A": [5.945, 5.945, 5.945], "face": "(100)", "cells_in_the_ending": 1, "outer_planes_before_relaxing": "GeTe, GeTe at 3.0 Å", "hse06_gap_eV": 0.28, "spin_orbit_coupling_included": true, "bare_ionisation_energy_eV": 4.3, "bare_electron_affinity_eV": 4.02}, "film": {"formula": "CuSe2", "space_group": "Pnnm", "lattice_lengths_A": [5.006, 6.195, 3.737], "face": "(101)", "cells_in_the_ending": 1, "outer_planes_before_relaxing": "Se₂, Cu₂ at 0.6 Å, Se₂ at 1.1 Å, Se₂ at 3.0 Å", "bare_work_function_eV": 5.12}, "fit": "1 cell of CuSe₂(101) on 2 of GeTe(100), with [10-1] along [001], in 35.3 Å² and 56 atoms; the film is strained by −4.0% and −4.8% in the plane and +7.4% along its normal", "values": {"electron_barrier_eV": 0.63, "hole_barrier_eV": -0.35, "work_of_separation_J_per_m2": 0.58, "shortest_distance_across_A": 2.74, "interface_dipole_eV": 0.47}, "standard_errors": {"electron_barrier_eV": 0.35, "hole_barrier_eV": 0.35}, "definitions": {"electron_barrier_eV": "The substrate's conduction edge less the Fermi level.", "hole_barrier_eV": "The Fermi level less the substrate's valence edge.", "work_of_separation_J_per_m2": "The energy to part the interface into two relaxed slabs, with the film still strained.", "shortest_distance_across_A": "The shortest distance between an atom of the substrate and one of the film.", "interface_dipole_eV": "How far joining raises the film's levels against the substrate's, from where a common vacuum level puts them.", "standard_errors": "Rough allowances for tied endings, a field in a slab or charge in r²SCAN's bands. They aren't statistical, and leave out the method's own error."}, "search": ["the learned potential PET-MAD, with D3's dispersion, relaxed 32 placings, and has a work of separation of 0.62 J/m² for this one", "GeTe ends, before relaxing and in one cell of its face, in GeTe, GeTe at 3.0 Å", "CuSe₂ ends, before relaxing and in one cell of its face, in Se₂, Cu₂ at 0.6 Å, Se₂ at 1.1 Å, Se₂ at 3.0 Å"], "other_endings": [], "bonding": "shortest distance across 2.74 Å (Se–Ge, the film's atom first); contacts within 1.17 times their covalent radii and 0.7 Å of both atoms' shortest: Se–Ge 5.7 per nm² at 2.74 Å", "structure": {"cell_A": [[4.204, 4.204, 0.0], [-4.204, 4.204, 0.0], [0.0, 0.0, 48.0]], "symbols": "Ge Te Ge Te Ge Te Ge Te Ge Te Ge Te Ge Te Ge Te Ge Te Ge Te Ge Te Ge Te Ge Te Ge Te Ge Te Ge Te Se Se Cu Cu Se Se Se Se Cu Cu Se Se Se Se Cu Cu Se Se Se Se Cu Cu Se Se", "substrate_atoms": 32, "positions_from_the_learned_potential_A": [[2.1, 2.27, 6.89], [0.0, 8.29, 6.72], [-0.0, 0.09, 9.55], [-2.1, 6.2, 9.67], [2.1, 2.1, 12.7], [0.0, 0.0, 12.7], [0.0, 0.0, 15.67], [2.1, 2.1, 15.67], [2.1, 2.1, 18.64], [0.0, 0.0, 18.64], [0.0, 0.0, 21.61], [2.1, 2.1, 21.61], [-2.14, 6.13, 24.74], [-4.17, 4.2, 24.56], [3.86, 4.16, 27.61], [-2.13, 6.24, 27.56], [-2.1, 2.27, 6.89], [0.0, 4.08, 6.72], [-0.0, 4.3, 9.55], [2.1, 6.2, 9.67], [2.1, 6.31, 12.7], [0.0, 4.2, 12.7], [-0.0, 4.2, 15.67], [2.1, 6.31, 15.67], [2.1, 6.31, 18.64], [-0.0, 4.2, 18.64], [-0.0, 4.2, 21.61], [2.1, 6.31, 21.61], [1.93, 6.27, 24.73], [0.01, 4.24, 24.56], [-0.05, 3.86, 27.61], [2.04, 6.28, 27.56], [-1.42, 3.79, 41.28], [-0.42, 6.98, 41.28], [-2.4, 5.86, 40.43], [1.66, 6.01, 40.43], [0.63, 3.8, 40.13], [-0.4, 0.63, 40.12], [1.3, 6.52, 37.97], [-1.89, 5.5, 37.96], [0.19, 0.22, 37.42], [0.22, 4.4, 37.42], [-0.88, 2.32, 36.79], [2.32, 3.32, 36.79], [-0.17, 5.04, 34.74], [-3.36, 4.04, 34.74], [-1.24, 7.14, 34.12], [-1.27, 2.96, 34.14], [1.86, 5.05, 33.55], [0.84, 1.86, 33.55], [-1.69, 3.58, 31.42], [-0.63, 6.73, 31.43], [1.39, 1.51, 31.1], [1.5, 5.6, 31.1], [0.37, 3.6, 30.28], [3.59, 4.58, 30.28]], "relaxed_positions_A": [[2.1, 2.27, 6.89], [0.0, 8.29, 6.72], [-0.0, 0.09, 9.55], [-2.1, 6.2, 9.67], [2.1, 2.1, 12.7], [0.0, 0.0, 12.7], [0.0, 0.0, 15.67], [2.1, 2.1, 15.67], [2.1, 2.1, 18.64], [0.0, 0.0, 18.64], [0.0, 0.0, 21.61], [2.1, 2.1, 21.61], [-2.14, 6.13, 24.75], [-4.21, 4.21, 24.56], [3.87, 4.14, 27.62], [-2.12, 6.22, 27.57], [-2.1, 2.27, 6.89], [0.0, 4.08, 6.72], [-0.0, 4.3, 9.55], [2.1, 6.2, 9.67], [2.1, 6.31, 12.7], [0.0, 4.2, 12.7], [0.0, 4.2, 15.67], [2.1, 6.31, 15.67], [2.1, 6.31, 18.64], [0.0, 4.2, 18.64], [0.0, 4.2, 21.61], [2.1, 6.31, 21.61], [1.93, 6.26, 24.75], [-0.01, 4.21, 24.56], [-0.06, 3.86, 27.62], [2.02, 6.28, 27.57], [-1.48, 3.74, 41.39], [-0.47, 6.93, 41.38], [-2.45, 5.81, 40.54], [1.6, 5.96, 40.54], [0.58, 3.76, 40.23], [-0.45, 0.58, 40.23], [1.25, 6.47, 38.07], [-1.95, 5.45, 38.07], [0.14, 0.17, 37.53], [0.17, 4.35, 37.53], [-0.93, 2.27, 36.9], [2.26, 3.28, 36.9], [-0.17, 5.02, 34.77], [-3.39, 4.03, 34.77], [-1.18, 7.1, 33.99], [-1.31, 3.03, 33.99], [1.88, 5.05, 33.61], [0.85, 1.88, 33.61], [-1.71, 3.57, 31.44], [-0.64, 6.7, 31.44], [1.35, 1.51, 31.17], [1.5, 5.56, 31.17], [0.38, 3.59, 30.31], [3.58, 4.58, 30.31]], "largest_force_eV_per_A": 0.072}, "notes_on_the_results": {"warnings": ["The Fermi level has reached r²SCAN's own valence band, whose carriers hold it back, so the barriers are less sure. The edges are read just behind the relaxed atoms.", "A negative barrier's size isn't reliable, since the edges were corrected after the charge had settled, and the k-mesh misses the band's extremum. It means that there is little or no barrier, and that the other is about the gap."]}, "run_times": ["structure search with the learned potential PET-MAD and D3 (56 atoms): 99 s on 16 vCPUs (AMD EPYC).", "r²SCAN+rVV10 potentials and edges of a bulk crystal in our DFT code (2 atoms): 3 s on 16 vCPUs (AMD EPYC).", "HSE06 band edges of a bulk crystal in our DFT code (2 atoms): 5 s on 16 vCPUs (AMD EPYC).", "r²SCAN+rVV10 relaxation of a slab in our DFT code, 3 runs (24 to 56 atoms): 54 to 222 s each on 16 vCPUs (AMD EPYC).", "r²SCAN+rVV10 single point of a slab in our DFT code, 3 runs (24 to 56 atoms): 55 to 289 s each on 16 vCPUs (Intel Xeon)."]}